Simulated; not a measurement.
{"series": "Ru at the Σ9 (114)[1-10] symmetric tilt boundary of bcc metals", "what_changes": "the host", "about": "These values are gathered from the members' own records, and the series may have further members that aren't given here. A pair of members is compared in the methods that have both. The methods disagree on it if two put it in opposite orders, each by more than any stated margin, and it's otherwise too close to tell if one is within that margin. Signs are counted likewise. A percentage is null where the mean size is within the margin. Agreement between methods doesn't show that they're right.", "quantities": [{"quantity": "segregation energy, in eV: the guest's lowest form at the boundary less its lowest in the bulk, so negative where it's bound", "methods_and_checks": ["r²SCAN relaxations, from a learned potential's search, with the other methods as single points on those structures, scaled to their own lattices. They're at 0 K, with one guest in a small periodic cell. In our tests on 14 cases in metals, twice the area moved the lowest segregation energy by 0.04 eV on average (6% of the mean size, and at most 0.20 eV), and the change in the work of separation by 0.05 eV on average (5% of the mean size, and at most 0.39 eV). Harder searches on other potentials found a form over 0.05 eV lower, in the bulk or at the boundary, in none of 40 random cases, and on the faces in 1 of 40. This sort missed its lab check, of segregation energies in metals. Differences between guests' enthalpies in one metal were off by 0.43 eV, or 139% of their measured size. The median of three of our higher-energy boundaries stood for a polycrystal. Ours is the lowest site's energy at 0 K, while a measurement is made hot, and averages over many sites."], "members": [{"member": "Mo", "r²SCAN": -1.17, "PBEsol": -1.11, "RPBE": -1.06}, {"member": "W", "r²SCAN": -1.51, "PBEsol": -1.42, "RPBE": -1.37}], "agreement": {"margin": 0.05, "all methods": {"on_each_member's_sign": {"agree": 2, "disagree": 0}, "on_each_pair's_order": {"agree": 1, "disagree": 0}}, "PBEsol against r²SCAN": {"on_each_member's_sign": {"agree": 2, "disagree": 0}, "on_each_pair's_order": {"agree": 1, "disagree": 0}, "mean_difference": 0.075, "mean_absolute_difference_as_percent_of_the_mean_size": 5.6, "mean_absolute_difference_in_changes_between_members_as_percent_of_their_mean_size": 8.8}, "RPBE against r²SCAN": {"on_each_member's_sign": {"agree": 2, "disagree": 0}, "on_each_pair's_order": {"agree": 1, "disagree": 0}, "mean_difference": 0.125, "mean_absolute_difference_as_percent_of_the_mean_size": 9.3, "mean_absolute_difference_in_changes_between_members_as_percent_of_their_mean_size": 8.8}}}, {"quantity": "change in the ideal work of separation, in eV for each guest, when the boundary is parted into two free faces, with the guest in its lowest form on or just under either face", "methods_and_checks": ["r²SCAN relaxations, from a learned potential's search, with the other methods as single points on those structures, scaled to their own lattices. They're at 0 K, with one guest in a small periodic cell. In our tests on 14 cases in metals, twice the area moved the lowest segregation energy by 0.04 eV on average (6% of the mean size, and at most 0.20 eV), and the change in the work of separation by 0.05 eV on average (5% of the mean size, and at most 0.39 eV). Harder searches on other potentials found a form over 0.05 eV lower, in the bulk or at the boundary, in none of 40 random cases, and on the faces in 1 of 40. This sort passed its lab check, of the sign of a guest's effect on cohesion in metals. Most of those measurements are loose, and the size of the change is unchecked."], "members": [{"member": "Mo", "r²SCAN": 0.17, "PBEsol": 0.18, "RPBE": 0.09}, {"member": "W", "r²SCAN": -0.22, "PBEsol": -0.17, "RPBE": -0.28}], "agreement": {"margin": 0.05, "all methods": {"on_each_member's_sign": {"agree": 2, "disagree": 0}, "on_each_pair's_order": {"agree": 1, "disagree": 0}}, "PBEsol against r²SCAN": {"on_each_member's_sign": {"agree": 2, "disagree": 0}, "on_each_pair's_order": {"agree": 1, "disagree": 0}, "mean_difference": 0.03, "mean_absolute_difference_as_percent_of_the_mean_size": 15.4, "mean_absolute_difference_in_changes_between_members_as_percent_of_their_mean_size": 10.3}, "RPBE against r²SCAN": {"on_each_member's_sign": {"agree": 2, "disagree": 0}, "on_each_pair's_order": {"agree": 1, "disagree": 0}, "mean_difference": -0.07, "mean_absolute_difference_as_percent_of_the_mean_size": 35.9, "mean_absolute_difference_in_changes_between_members_as_percent_of_their_mean_size": 5.1}}}]}